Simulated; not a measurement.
{"property": "ideal tensile strength", "host": "CuBe", "host_structure": "B2", "load": "tension along [1 1 1]", "series": ["Ideal strengths of B2 CuBe", "The ideal strength of B2 crystals in tension along [1 1 1]"], "definition": "The crystal is stretched along [1 1 1], which is z, with its atoms and the other five stresses relaxed. The x axis is along [1 -1 0]. The ideal strength is the first peak of the true stress against the engineering strain, along a path that keeps the cell's periodicity and the symmetry that the load leaves. It is an upper bound for a crystal with no defects, and real ones usually fail far below it.", "method": "r²SCAN, PBEsol and RPBE each relaxed the crystal and followed its own path, in VASP 6.6.1 (a patched build), in a cell of 2 atoms with 8,192 k-points and Methfessel–Paxton smearing of 0.2 eV. All values are from plane waves to 600 eV and the PAW datasets Cu_GW and Be. Stresses were corrected for the basis's Pulay stress. An optimiser of ours relaxed whatever the load's symmetry leaves free, until what was left should change the stress by about 1% or 0.02 GPa, though a point, even the peak, can be some 6% high where the crystal is about to give way. The highest point was then nudged, within that symmetry, and relaxed again more tightly. A fall of under 2% or 0.12 GPa isn't counted as a peak. The peak is the highest calculated point, so its strain can be off by half a step, and its stress can be about 2% low. The runs had no spin. r²SCAN's path was tested near its highest stress, and further back if it was unstable there. The test took the phonons by finite displacements (Phonopy), at the 16 wavevectors of a supercell of 32 atoms with 216 k-points, and long waves in every direction from the elastic constants under that stress. It misses instabilities at other wavevectors, and any that has healed by that strain. Wavevectors are in the conventional cell's reciprocal vectors. There is no spin–orbit coupling, zero-point motion or temperature.", "known_errors": "On the cases calculated so far, the main method missed its check against published measurements, most of them taken from abstracts or at second hand: the limit in tension should be at least the strength of the best whiskers, nanowires and sheets, and was 2.4 times that at the median of 31 axes. But it was over 10% below in 5, mostly fcc metals along [1 1 0], whose measurements are themselves doubtful. Over all, the order was right in 84% of the pairs whose measurements differ by over 30%. In a sample of cases, a finer k-mesh with less smearing moved most peaks by under 1%, but several metals' by up to 7%. Where a curve pauses, the mesh can also decide whether that pause counts as the first peak, and so change the value severalfold. Single points in a second code, our DFT code, on the same structures gave most peak stresses within 2%, and all over 1 GPa within 6%. A metal's first slope is less certain than its peak. ", "peak_stress_GPa": {"r2SCAN": 28.3, "PBEsol": 27.4, "RPBE": 23.3}, "agreement": "The methods span 5 GPa, or 19% of their mean size.", "strain_at_the_peak_percent": {"r2SCAN": 25.0, "PBEsol": 25.0, "RPBE": 25.0}, "how_the_path_ends": {"r2SCAN, PBEsol and RPBE": "The stress passes through a smooth peak."}, "earlier_instability": "In r²SCAN the path becomes unstable at about 11.2% strain and 22.5 GPa, which is 79% of its highest stress, by a soft phonon at q = (0, 0.5, 0.5). Beyond that the crystal would leave this path. It may fail there, or turn into a less symmetric form that carries more, which wasn't followed.", "peak_stress_over_modulus_under_this_load_r2SCAN": 0.088, "unstrained_crystal": {"space_group": "Pm-3m (221)", "conventional_cell_to_which_the_indices_refer": {"r2SCAN": {"a_ang": 2.672}, "PBEsol": {"a_ang": 2.665}, "RPBE": {"a_ang": 2.72}}, "modulus_under_this_load_from_the_elastic_constants_r2SCAN_GPa": 322, "the_same_from_a_parabola_through_the_path's_first_three_points_r2SCAN_GPa": 325, "structure_r2SCAN": {"cell_ang": [[1.889, 1.091, 1.543], [-1.889, 1.091, 1.543], [0.0, -2.182, 1.543]], "atoms_ang": ["Cu 0.000 0.000 0.000", "Be 0.000 0.000 2.314"]}}, "path_r2SCAN": {"columns": ["strain_percent", "stress_GPa", "energy_meV_per_atom", "volume_change_percent", "strain_along_x_percent", "strain_along_y_percent", "the_Cu–Be_bond_that_stretches_most_ang"], "rows": ["0.0 | 0.02 | 0.0 | 0.0 | 0.0 | 0.0 | 2.314", "1.0 | 3.14 | 1.0 | 0.7 | -0.2 | -0.2 | 2.337", "2.5 | 7.33 | 5.7 | 1.7 | -0.4 | -0.4 | 2.372", "5.0 | 13.1 | 20.9 | 3.3 | -0.8 | -0.8 | 2.43", "7.5 | 17.5 | 43.5 | 4.9 | -1.2 | -1.2 | 2.487", "10.0 | 21.1 | 71.6 | 6.3 | -1.7 | -1.7 | 2.545", "12.5 | 23.9 | 104.0 | 7.9 | -2.1 | -2.1 | 2.603", "15.0 | 25.8 | 139.4 | 9.3 | -2.5 | -2.5 | 2.661", "17.5 | 27.1 | 176.7 | 10.4 | -3.1 | -3.1 | 2.719", "20.0 | 27.9 | 215.1 | 11.7 | -3.5 | -3.5 | 2.777", "22.5 | 28.2 | 253.5 | 12.8 | -4.0 | -4.0 | 2.834", "25.0 | 28.3 | 292.1 | 13.9 | -4.5 | -4.5 | 2.892", "27.5 | 27.7 | 329.9 | 14.9 | -5.1 | -5.1 | 2.95", "30.0 | 26.9 | 366.2 | 15.5 | -5.7 | -5.7 | 3.008"]}, "tests_of_stability_r2SCAN": {"columns": ["strain_percent", "lowest_phonon", "stiffness_of_the_softest_long_wave_GPa"], "rows": ["7.5 | 2.55 THz at q = (0, 0.5, 0.5) | 20.4", "10.0 | 1.59 THz at q = (0, 0.5, 0.5) | 14.7", "12.5 | 1.60i THz at q = (0, 0.5, 0.5) | 7.3", "20.0 | 4.71i THz at q = (0, 0.5, 0.5) | -10.6"]}, "path_PBEsol_strain_percent_and_stress_GPa": "0.0 0.0; 1.0 3.05; 2.5 7.1; 5.0 12.8; 7.5 17.1; 10.0 20.4; 12.5 23.1; 15.0 25.0; 17.5 26.3; 20.0 27.0; 22.5 27.4; 25.0 27.4; 27.5 26.8; 30.0 26.1", "path_RPBE_strain_percent_and_stress_GPa": "0.0 0.01; 1.0 2.63; 2.5 6.17; 5.0 11.0; 7.5 14.7; 10.0 17.6; 12.5 19.9; 15.0 21.5; 17.5 22.5; 20.0 23.0; 22.5 23.3; 25.0 23.3; 27.5 22.8", "at_the_highest_stress_r2SCAN": {"space_group": "R-3m (166)", "stresses_xx_yy_zz_yz_xz_xy_GPa_tension_positive": [0.0, 0.0, 28.3, 0.0, 0.0, 0.0], "bonds_in_the_cell_with_their_lengths_unstrained_and_here_ang": ["2 Cu–Be: 2.31 to 2.89", "3 Cu–Cu: 2.67 to 2.84", "3 Be–Be: 2.67 to 2.84", "6 Cu–Be: 2.31 to 2.30"], "structure": {"cell_ang": [[1.804, 1.041, 1.928], [-1.804, 1.041, 1.928], [0.0, -2.083, 1.928]], "atoms_ang": ["Cu 0.000 0.000 0.000", "Be 0.000 0.000 2.892"]}}, "run_times": ["r²SCAN relaxation of the crystal, in VASP (2 atoms): 91 s on 16 vCPUs (AMD EPYC).", "r²SCAN relaxations along the path, in VASP (2 atoms): 383 s on 16 vCPUs (Intel Xeon).", "r²SCAN phonons and stiffness of the unstrained crystal, in VASP (32 atoms): 627 s on 32 vCPUs (AMD EPYC).", "r²SCAN phonons and stiffness of the strained crystal, in VASP, 4 runs (32 atoms): 1,240 to 1,574 s each on 32 vCPUs (AMD EPYC).", "PBEsol relaxation of the crystal, in VASP (2 atoms): 21 s on 16 vCPUs (AMD EPYC).", "PBEsol relaxations along the path, in VASP (2 atoms): 237 s on 16 vCPUs (AMD EPYC).", "RPBE relaxation of the crystal, in VASP (2 atoms): 22 s on 16 vCPUs (AMD EPYC).", "RPBE relaxations along the path, in VASP (2 atoms): 152 s on 16 vCPUs (AMD EPYC)."]}